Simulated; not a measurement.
{"property": "how strain changes a point defect's energies", "host": "3C-SiC", "formula": "SiC", "defect": "Ti on a site of Si", "symbol": "Ti_Si", "method": "Plane-wave PAW DFT, in a supercell of 256 sites with one k-point away from Γ, Gaussian smearing of 0.01 eV and no symmetry, at 0 K and without vibrations, dispersion or spin–orbit coupling. Each charge starts from its own lowest site, structure and spin, which a search of many sites, rebonded shapes and random moves had found in r²SCAN and HSE06, without strain. HSE06 relaxed the atoms to 0.005 eV/Å without strain, and to 0.01 at each strain of the series. DD-r²SCAN and r²SCAN each moved the atoms again, without strain. Each method has its own lattice and elastic constants, and its cutoff's middle is 390 eV in HSE06, 450 eV in DD-r²SCAN and 450 eV in r²SCAN. DD-r²SCAN is a dielectric-dependent global hybrid on r²SCAN, whose 15.3% of exact exchange is the inverse of r²SCAN's optical permittivity. G₀W₀ gives only the slope of the host's gap, on r²SCAN's orbitals and lattice and among 6×6×6 k-points. Each relaxed cell was searched for lower electronic states. A strained one starts from the unstrained structure and magnetic order, so another form may come lower under strain. Dipoles come from the stress less the perfect supercell's, averaged over the defect's own symmetry.", "known_error": "Against measurements, and as a share of their mean size, HSE06 missed the volumes of 12 dopants in Si, Ge, GaAs and diamond by 20% on average, the pressure shifts of 16 levels in Si, Ge, GaAs and InP by 19%, and the traceless dipoles of 6 defects in Si and diamond by 26%, with every clear sign right. Most of those levels' shifts are largely the band's own. No other host was checked, and so no oxide or nitride.", "definitions": "Strain and stress are positive in tension. The conventional cell's a lies along x and its b in the plane of x and y, and tensors are listed as xx, yy, zz, yz, xz and xy. The elastic dipole is minus the formation energy's slope in the strain, with the atoms' chemical potentials fixed. The relaxation volume is that energy's slope in the pressure, where 1 Å³ is 6.24 meV/GPa. It's the crystal's change of volume at a fixed number of sites. An atom's listed neighbours are only its nearest, and may leave out bonds that are over about a tenth longer. Under biaxial strain the crystal is a film on the named plane with a free face, and under uniaxial stress a bar along the named direction with free sides, both by linear elasticity.", "notes": [], "host_crystal": {"space_group": "F-43m", "a_b_c_Å": {"HSE06": [4.349, 4.349, 4.349], "DD-r²SCAN": [4.344, 4.344, 4.344], "r²SCAN": [4.357, 4.357, 4.357]}, "volume_per_atom_Å3": {"HSE06": 10.28, "DD-r²SCAN": 10.25, "r²SCAN": 10.34}, "bulk_modulus_GPa": {"HSE06": 232, "DD-r²SCAN": 235, "r²SCAN": 226}, "elastic_constants_in_HSE06_GPa": {"C11": 416, "C12": 140, "C44": 259}, "band_gap_eV": {"HSE06": 2.22, "DD-r²SCAN": 2.6, "r²SCAN": 1.72}, "gap_under_pressure_meV_per_GPa": {"HSE06": -2.6, "DD-r²SCAN": -1.9, "r²SCAN": -2.8, "G₀W₀": -0.7}}, "states": [{"charge": 0, "net_spin_μB": 0, "structure_in_HSE06": {"point_group_within_0.04_Å": "-43m", "in_words": "One Ti has 4 C at 1.99 Å, and lies on a site of Si, which in the perfect crystal has 4 neighbours at a mean 1.88 Å.", "nearest_atoms_Å": ["Ti 0.00 0.00 0.00", "C 1.15 1.15 1.15", "C 1.15 -1.15 -1.15", "C -1.15 1.15 -1.15", "C -1.15 -1.15 1.15"]}, "Bader_charges_and_volumes_in_HSE06": "Ti +1.87 e and 8.4 Å³; the perfect host's C -2.86 e and 16.3 Å³; the perfect host's Si +2.86 e and 4.3 Å³", "elastic_dipole_eV": {"HSE06": [7.6, 7.6, 7.6, 0.0, 0.0, 0.0], "DD-r²SCAN": [7.8, 7.8, 7.8, 0.0, 0.0, 0.0], "r²SCAN": [7.5, 7.5, 7.5, 0.0, 0.0, 0.0]}, "relaxation_volume_Å3": {"HSE06": 5.2, "DD-r²SCAN": 5.3, "r²SCAN": 5.3}, "slopes_of_the_formation_energy": {"meV_per_%_of_biaxial_strain": {"(0 0 1)": {"HSE06": -101, "DD-r²SCAN": -105, "r²SCAN": -102}}, "meV_per_%_of_strain_under_uniaxial_stress": {"[1 1 0]": {"HSE06": -53, "DD-r²SCAN": -56, "r²SCAN": -54}}}}], "agreement_of_the_methods": "Each of the defect's volumes and slopes has 3 methods. Of the 3 that aren't close to zero, they agree on every sign, and their range is a median 4% of the largest size.", "series_in_HSE06": {"hydrostatic_pressure": {"volume_change_%": [-1.5, 0.0, 1.5], "pressure_GPa": [3.59, 0.0, -3.38], "band_gap_eV": [2.214, 2.224, 2.232], "charge_0": {"change_in_formation_energy_meV": [115, 0, -112], "mean_distance_from_Ti_to_its_4_nearest_C_Å": [1.983, 1.993, 2.002]}}, "biaxial_strain_on_(0 0 1)": {"strain_%": [-2.0, -1.0, 0.0, 1.0, 2.0], "stress_GPa": [-9.89, -4.78, 0.0, 4.47, 8.65], "volume_change_per_unit_strain": 1.33, "band_gap_eV": [2.02, 2.123, 2.224, 2.052, 1.89], "charge_0": {"change_in_formation_energy_meV": [183, 96, 0, -105, -217], "mean_distance_from_Ti_to_its_4_nearest_C_Å": [1.976, 1.984, 1.993, 2.001, 2.009]}}, "uniaxial_stress_along_[1 1 0]": {"strain_%": [-1.0, 0.0, 1.0], "stress_GPa": [-5.02, 0.0, 4.76], "volume_change_per_unit_strain": 0.7, "band_gap_eV": [2.122, 2.224, 2.128], "charge_0": {"change_in_formation_energy_meV": [50, 0, -57], "mean_distance_from_Ti_to_its_4_nearest_C_Å": [1.988, 1.993, 1.997]}}}, "run_times": ["HSE06 relaxation and search for lower states of the perfect supercell, in the DFT code (256 atoms): 32 s on one H200.", "HSE06 relaxation and search for lower states, in the DFT code (256 atoms): 29 s on one H100.", "HSE06 relaxations and searches for lower states under strain of the perfect supercell, in the DFT code, 2 runs (256 atoms): 46 to 71 s each on one H200.", "HSE06 relaxations and searches for lower states under strain of the perfect supercell, in the DFT code (256 atoms): 48 s on one H100.", "HSE06 relaxations and searches for lower states under strain, in the DFT code (256 atoms): 164 s on one H200.", "DD-r²SCAN relaxation and search for lower states of the perfect supercell, in the DFT code (256 atoms): 35 s on one H200.", "DD-r²SCAN relaxation and search for lower states, in the DFT code (256 atoms): 45 s on one H200.", "r²SCAN relaxation and search for lower states of the perfect supercell, in the DFT code (256 atoms): 128 s on 8 vCPUs (AMD EPYC).", "r²SCAN relaxation and search for lower states, in the DFT code (256 atoms): 241 s on 8 vCPUs (Intel Xeon)."]}